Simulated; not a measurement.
{"formula": "ScRuAs", "space_group": "Ima2", "property": "Bader charges", "method": {"name": "r²SCAN, with Bader's analysis of the density", "program": "our DFT code", "known_error": "In our tests on over 100 crystals, our DFT code's and VASP's mean charges of an element differed by 0.01 e in the median, and by about 0.3 e at most, in perchlorates, where our DFT code's match a calculation with all the electrons."}, "notes": ["Sites are numbered by element in the order of the structure's list, and are given only where an element's atoms differ by 0.05 e or more.", "A Bader charge is not an oxidation state: in a salt it's usually smaller, and in an alloy it also counts how the atoms share the space.", "Our own script averages the atoms' charges, and gives any maximum of the density on a bond between two like atoms of a non-metal or metalloid to those atoms.", "Electrons between the atoms, as in an electride, count as an atom's unless the density has a maximum there."], "structure": {"cell": {"a": 7.489, "b": 11.56, "c": 6.7}, "sites": [["Sc", "4b", 0.25, 0.0014, 0], ["Sc", "4b", 0.25, 0.214, 0.372], ["Sc", "4b", 0.25, 0.697, 0.8906], ["Ru", "4a", 0, 0, 0.3459], ["Ru", "8c", 0.0207, 0.6222, 0.2113], ["As", "4b", 0.25, 0.0182, 0.5921], ["As", "8c", 0.0015, 0.6668, 0.5887]], "relaxed_in": "r²SCAN", "starting_structure": "a guess, made by putting other elements into another crystal's structure, and relaxing or resizing it with learned potentials"}, "values": {"mean_charges_e": {"Sc": 1.6, "Ru": -0.58, "As": -1.01}, "charges_of_unlike_sites_e": {"As1": -0.5, "As2": -1.26}, "mean_basin_volumes_Å3": {"Sc": 10.3, "Ru": 18.6, "As": 19.4}}, "ground_state": {"method": "r²SCAN", "program": "our DFT code", "energy_above_hull_meV_per_atom": 0, "magnetic_order": "none"}, "run_times": {"this_property": ["Our DFT code, r²SCAN single point with Bader charges (18 atoms, 300 k-points): 63 s on 16 vCPUs (Intel Xeon)."]}}